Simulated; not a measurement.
{"formula": "FrBaAs", "space_group": "Pnma", "property": "Bader charges", "method": {"name": "r²SCAN+rVV10, with Bader's analysis of the density", "program": "our DFT code", "known_error": "In our tests on over 100 crystals, our DFT code's and VASP's mean charges of an element differed by 0.01 e in the median, and by about 0.3 e at most, in perchlorates, where our DFT code's match a calculation with all the electrons."}, "notes": ["A Bader charge is not an oxidation state: in a salt it's usually smaller, and in an alloy it also counts how the atoms share the space.", "Our own script averages the atoms' charges, and gives any maximum of the density on a bond between two like atoms of a non-metal or metalloid to those atoms.", "The values leave out spin–orbit coupling.", "The remaining notes are on the crystal's structure and ground state.", "Nearly all the compounds of Fr from which the hull is built are copies of like elements' compounds, so a missing competing phase is likelier than usual.", "The gap in r²SCAN+rVV10 is typically 20 to 30% too narrow, by our tests."], "values": {"mean_charges_e": {"Fr": 0.62, "Ba": 1.24, "As": -1.86}, "mean_basin_volumes_Å3": {"Fr": 44.0, "Ba": 30.9, "As": 48.6}}, "structure": {"cell": {"a": 9.473, "b": 5.574, "c": 9.356}, "sites": [["Fr", "4c", 0.0131, 0.25, 0.1652], ["Ba", "4c", 0.1538, 0.25, 0.5834], ["As", "4c", 0.3087, 0.25, 0.8969]], "relaxed_in": "r²SCAN+rVV10", "starting_structure": "a guess, made by putting other elements into another crystal's structure, with its cell estimated from like compounds, by learned potentials and a fit to DFT's volumes"}, "ground_state": {"method": "r²SCAN+rVV10", "program": "our DFT code", "energy_above_hull_meV_per_atom": 0, "magnetic_order": "none"}, "run_times": {"this_property": ["Our DFT code, r²SCAN+rVV10 single point with Bader charges (12 atoms, 90 k-points): 81 s on 4 vCPUs (Intel Xeon)."]}}